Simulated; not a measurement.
{"series": "Adsorption of XeF2 on monoclinic ZrO₂(-111)", "what_changes": "how the surface is ended", "about": "These values are gathered from the members' own records, and the series may have further members that aren't given here. A pair of members is compared in the methods that have both. The methods disagree on it if two put it in opposite orders, each by more than any stated margin, and it's otherwise too close to tell if one is within that margin. Signs are counted likewise. A percentage is null where the mean size is within the margin. Agreement between methods doesn't show that they're right.", "quantities": [{"quantity": "adsorption energy, in eV", "methods_and_checks": ["Plane-wave PAW DFT, with one adsorbate in a periodic slab's cell. A learned potential proposed the poses, r²SCAN+rVV10 relaxed the best, and the other functionals took its lowest structure, which they relaxed again on metals and left as it was elsewhere, so another form may be lower in them. Each value is for the lowest structure found in which the adsorbate stays whole, counted from the clean slab and the free adsorbate, and is negative for binding. A member that reacted in every start, or in effect in its lowest structure, is missing. Reactions weren't searched for and no barrier was calculated, so a member with no remark on a lower product may be only metastable too. Members can also differ in their cell, as each one's coverage shows, and unlike surfaces in their slab's thickness and in how fully they're ended."], "members": [{"member": "bare monoclinic ZrO₂(-111)", "note": "0.8 per nm²; F bonded to the surface's Zr at 2.29 Å; the search also met a lower product of a reaction, at -2.93 eV in r²SCAN+rVV10; its class is unchecked against measurements", "r²SCAN+rVV10": -0.9, "rev-vdW-DF2": -0.74, "RPBE-D3": -0.59, "HSE06-D3": -0.88, "ωB97M-V": -0.96}, {"member": "fluorinated monoclinic ZrO₂(-111), with 18.0 F per nm²", "note": "0.8 per nm²; F bonded to the surface's Zr at 2.23 Å, with 1 Zr–F bond of the slab opened; counted from a metastable form of the clean slab; its class is unchecked against measurements", "r²SCAN+rVV10": -0.94, "rev-vdW-DF2": -0.74, "RPBE-D3": -0.51, "HSE06-D3": -0.98, "ωB97M-V": -1.06}, {"member": "hydroxylated monoclinic ZrO₂(-111), with 4.5 bridging OH per nm²", "note": "0.8 per nm²; F bonded to the surface's Zr at 2.36 Å; the search also met a lower product of a reaction, at -3.25 eV in r²SCAN+rVV10; its class is unchecked against measurements", "r²SCAN+rVV10": -0.8, "rev-vdW-DF2": -0.63, "RPBE-D3": -0.51, "HSE06-D3": -0.79, "ωB97M-V": -0.85}], "agreement": {"margin": 0.05, "all methods": {"on_each_member's_sign": {"agree": 3, "disagree": 0}, "on_each_pair's_order": {"agree": 1, "disagree": 1, "too_close_to_tell": 1}}, "rev-vdW-DF2 against r²SCAN+rVV10": {"on_each_member's_sign": {"agree": 3, "disagree": 0}, "on_each_pair's_order": {"agree": 2, "disagree": 0, "too_close_to_tell": 1}, "mean_difference": 0.177, "mean_absolute_difference_as_percent_of_the_mean_size": 20.1, "mean_absolute_difference_in_changes_between_members_as_percent_of_their_mean_size": 28.6}, "RPBE-D3 against r²SCAN+rVV10": {"on_each_member's_sign": {"agree": 3, "disagree": 0}, "on_each_pair's_order": {"agree": 1, "disagree": 0, "too_close_to_tell": 2}, "mean_difference": 0.343, "mean_absolute_difference_as_percent_of_the_mean_size": 39.0, "mean_absolute_difference_in_changes_between_members_as_percent_of_their_mean_size": 100.0}, "HSE06-D3 against r²SCAN+rVV10": {"on_each_member's_sign": {"agree": 3, "disagree": 0}, "on_each_pair's_order": {"agree": 2, "disagree": 0, "too_close_to_tell": 1}, "mean_difference": -0.00333, "mean_absolute_difference_as_percent_of_the_mean_size": 2.7, "mean_absolute_difference_in_changes_between_members_as_percent_of_their_mean_size": 42.9}, "ωB97M-V against r²SCAN+rVV10": {"on_each_member's_sign": {"agree": 3, "disagree": 0}, "on_each_pair's_order": {"agree": 2, "disagree": 0, "too_close_to_tell": 1}, "mean_difference": -0.0767, "mean_absolute_difference_as_percent_of_the_mean_size": 8.7, "mean_absolute_difference_in_changes_between_members_as_percent_of_their_mean_size": 50.0}}}]}